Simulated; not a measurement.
{"series": "added HF, on AlN(10-10), with one OH on each top Al and one H on each top N", "what_changes": "the coverage", "about": "These values are gathered from the members' own records, and the series may have further members that aren't given here. A pair of members is compared in the methods that have both. The methods disagree on it if two put it in opposite orders, each by more than any stated margin, and it's otherwise too close to tell if one is within that margin. Signs are counted likewise. A percentage is null where the mean size is within the margin. Agreement between methods doesn't show that they're right.", "quantities": [{"quantity": "the mean energy of HF(g) → HF(surface, split or whole), in eV"}, {"quantity": "the rise of the vacuum level over the slab's inside, in eV", "methods_and_checks": ["r²SCAN+rVV10, on the lowest structures that a search on learned potentials and DFT's relaxations found. A mean or a change counts from the starting surface. RPBE, rev-vdW-DF2 and HSE06 are single points on the r²SCAN+rVV10 structures and lattice, and of those only rev-vdW-DF2 has dispersion. The cell keeps the untreated lattice, so a modified layer can be strained. Energies have no zero-point, thermal or spin–orbit terms, and none is a barrier. These values haven't been checked against measurements. A rebuilt layer's shift of levels depends on the structure that its search ended in, which all the methods share. In 76 such layers a second search moved it by a mean 22% (0.24 eV) in r²SCAN+rVV10, and by up to 2 eV, with a change of sign. It moved 78 plain overlayers' shifts by a mean 4%, and seven of those by 0.05 to 0.5 eV."], "members": [{"member": "1.1 per nm², or 1/6 for each (1×1) cell of the unreconstructed face", "note": "Its own record lists a doubt.", "RPBE": -0.32}, {"member": "2.2 per nm², or 1/3 for each (1×1) cell of the unreconstructed face", "note": "Its own record lists a doubt.", "rev-vdW-DF2": -0.96, "HSE06": -1.01}, {"member": "4.3 per nm², or 2/3 for each (1×1) cell of the unreconstructed face", "note": "Its own record lists a doubt.", "RPBE": -1.25, "rev-vdW-DF2": -1.22}, {"member": "6.5 per nm², or 1 for each (1×1) cell of the unreconstructed face", "note": "Its own record lists a doubt.", "RPBE": -1.44, "rev-vdW-DF2": -1.41, "HSE06": -1.44}, {"member": "8.6 per nm², or 4/3 for each (1×1) cell of the unreconstructed face", "note": "Its own record lists a doubt.", "RPBE": -1.79, "rev-vdW-DF2": -1.76, "HSE06": -1.81}]}, {"quantity": "the energy to take off NH₃(g), in eV", "methods_and_checks": ["r²SCAN+rVV10. Each value is one local removal from the lowest structure that a search found, with ligands from within 5 Å. What stays behind was only relaxed, so a value is an upper bound, and can jump by several eV between members with the atom that was within reach and how well its hole heals. All the methods share those structures, so their agreement doesn't make such a jump a trend in etching. None has been checked against a measurement. RPBE, rev-vdW-DF2 and HSE06 are single points on the r²SCAN+rVV10 structures and lattice, and of those only rev-vdW-DF2 has dispersion. The cell keeps the untreated lattice, so a modified layer can be strained. Energies have no zero-point, thermal or spin–orbit terms, and none is a barrier."], "members": [{"member": "1.1 per nm², or 1/6 for each (1×1) cell of the unreconstructed face", "note": "Bonds cut: 1 Al–N. It had 3 of its 3 ligands already. Its own record lists a doubt.", "RPBE": -0.13, "HSE06": 0.42}, {"member": "2.2 per nm², or 1/3 for each (1×1) cell of the unreconstructed face", "note": "Bonds cut: none. It had 3 of its 3 ligands already. Its own record lists a doubt.", "RPBE": 0.23, "rev-vdW-DF2": 0.69, "HSE06": 0.51}, {"member": "4.3 per nm², or 2/3 for each (1×1) cell of the unreconstructed face", "note": "Bonds cut: none. It had 3 of its 3 ligands already. Its own record lists a doubt.", "RPBE": 0.22, "rev-vdW-DF2": 0.56, "HSE06": 0.41}, {"member": "6.5 per nm², or 1 for each (1×1) cell of the unreconstructed face", "note": "Bonds cut: none. It had 3 of its 3 ligands already. Its own record lists a doubt.", "RPBE": 0.15, "rev-vdW-DF2": 0.46, "HSE06": 0.33}, {"member": "8.6 per nm², or 4/3 for each (1×1) cell of the unreconstructed face", "note": "Bonds cut: none. It had 3 of its 3 ligands already. Its own record lists a doubt.", "RPBE": 0.16, "rev-vdW-DF2": 0.45, "HSE06": 0.32}]}, {"quantity": "the energy to take off AlF₃(g), in eV", "methods_and_checks": ["r²SCAN+rVV10. Each value is one local removal from the lowest structure that a search found, with ligands from within 5 Å. What stays behind was only relaxed, so a value is an upper bound, and can jump by several eV between members with the atom that was within reach and how well its hole heals. All the methods share those structures, so their agreement doesn't make such a jump a trend in etching. None has been checked against a measurement. RPBE, rev-vdW-DF2 and HSE06 are single points on the r²SCAN+rVV10 structures and lattice, and of those only rev-vdW-DF2 has dispersion. The cell keeps the untreated lattice, so a modified layer can be strained. Energies have no zero-point, thermal or spin–orbit terms, and none is a barrier."], "members": [{"member": "4.3 per nm², or 2/3 for each (1×1) cell of the unreconstructed face", "note": "Bonds cut: 1 Al–O, 2 Al–N and 3 Al–F. It had 2 of its 3 ligands, and took 1 from other atoms. Its own record lists a doubt.", "RPBE": 2.65, "rev-vdW-DF2": 3.85, "HSE06": 3.63}, {"member": "6.5 per nm², or 1 for each (1×1) cell of the unreconstructed face", "note": "Bonds cut: 2 Al–N, 1 Al–O and 2 Al–F. It had 3 of its 3 ligands already. Its own record lists a doubt.", "RPBE": 2.38, "rev-vdW-DF2": 3.52, "HSE06": 3.33}, {"member": "8.6 per nm², or 4/3 for each (1×1) cell of the unreconstructed face", "note": "Bonds cut: 1 Al–O and 1 Al–F. It had 3 of its 3 ligands already. Its own record lists a doubt.", "RPBE": 2.33, "rev-vdW-DF2": 3.7, "HSE06": 3.38}]}]}